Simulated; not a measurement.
{"formula": "KDySiS4", "space_group": "P2_1", "property": "Bader charges", "method": {"name": "r²SCAN, with Bader's analysis of the density", "program": "our DFT code", "known_error": "In our tests on ten compounds of lanthanides with 4f in the core, our DFT code's charge on the lanthanide was 0.03 to 0.08 e higher than VASP's, and no other element's differed by more."}, "notes": ["A Bader charge is not an oxidation state: in a salt it's usually smaller, and in an alloy it also counts how the atoms share the space.", "Our own script averages the atoms' charges, and gives any maximum of the density on a bond between two like atoms of a non-metal or metalloid to those atoms.", "The remaining notes are on the crystal's structure and ground state.", "Dy is calculated as trivalent, with its 4f electrons held in the core, so their moment and levels are left out. Its PAW file is pslibrary's, regenerated with an added f projector that was set by agreement with VASP.", "The gap in r²SCAN is usually too narrow, but the 4f levels that are left out, above all Pr's and Tb's, can really lie inside a wide gap, and make the real one narrower still."], "structure": {"cell": {"a": 6.395, "b": 6.61, "c": 8.591, "beta": 107.43}, "sites": [["K", "2a", 0.2316, 0, 0.4351], ["Dy", "2a", 0.2708, 0.0213, 0.9501], ["Si", "2a", 0.2781, 0.4843, 0.1747], ["S", "2a", 0.079, 0.4297, 0.9322], ["S", "2a", 0.0808, 0.4852, 0.3305], ["S", "2a", 0.4755, 0.7492, 0.2013], ["S", "2a", 0.4807, 0.7524, 0.7789]], "relaxed_in": "r²SCAN", "starting_structure": "a guess, made by putting other elements into another crystal's structure, and relaxing or resizing it with learned potentials"}, "values": {"mean_charges_e": {"K": 0.86, "Dy": 2.0, "Si": 2.72, "S": -1.39}, "mean_basin_volumes_Å3": {"K": 22.2, "Dy": 15.8, "Si": 5.3, "S": 32.4}}, "ground_state": {"method": "r²SCAN", "program": "our DFT code", "energy_above_hull_meV_per_atom": 0, "magnetic_order_without_4f_moments": "none"}, "run_times": {"this_property": ["Our DFT code, r²SCAN single point with Bader charges (14 atoms, 120 k-points): 22 s on 16 vCPUs (Intel Xeon)."]}}